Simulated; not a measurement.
{"film": "amorphous In–Si oxide (In:Si = 5:1)", "defect": "one H in an oxygen vacancy", "series": "Single H atoms in oxygen vacancies in amorphous In–Si oxide (In:Si = 5:1), from site to site", "method": "Plane-wave PAW DFT in our DFT code, at the one k-point (¼, ¼, ¼) and at the film's own fixed lattice. r²SCAN found the structures, with the middle of a smooth cutoff at 330 eV in the searches and then at 540 eV. HSE06, DD-PBE0 and HISS are single points at those structures, at 510 eV. DD-PBE0 has 1/ε∞ = 0.274 of exact exchange, by the film's calculated ε∞, and HISS is a double range-separated hybrid. An even number of electrons was relaxed without spin, and then tested for a lower magnetic state in r²SCAN, but in the hybrids only at saddles with a narrow gap. \"HSE06, relaxed\" is no single point, but has each structure converged again in HSE06. At each charge DFT relaxed starting structures about the site, and for a full shell that stayed there a learned potential proposed more. The lowest form at the site was taken, which needn't be the lowest in the cell. Where hops were searched, it then settled, step by step, into any lower minimum that it reaches with its electrons kept, either over less than 0.2 eV or, if that minimum is no hop away, by a way no higher than its lowest hop. Values are for the settled form unless they say otherwise. Only forms with the H on metal were searched, and a hydroxyl beside trapped electrons may lie lower, as one did by 1.1 eV in r²SCAN in a cell of amorphous SnO₂. Further electrons count as the defect's if a metal within 4.2 Å of the H has a good share of them, so their trap may be a new bond beside it. Some starts at −1 moved metals, an O or the H by 1 to 3 Å to make room for one, and how fast such a form arises is unknown. The learned potential followed up only the first round of those starts, and only where that gave a new or lower form. A hop moves an O or H by over 1.5 Å to another site, or changes what an H is bonded to. It keeps any trapped electrons at every minimum and saddle on its way, and in r²SCAN has a barrier back of at least 0.15 eV. Its barrier is r²SCAN's highest saddle over the start, with no zero-point energy or correction for images. Where it has several, those within 0.1 eV of that one were tested too, and some lower ones, as where its prefactor is large. Its rate adds the waiting time over any of them that lengthens the wait by a quarter or more in some method. An untested one may still be the slowest. A rate is along that one way, and counts no time in any minimum but the start. A hop's end may fall further. A single hop may be undone, so these aren't the activation energies of diffusion. Climbing-image nudged elastic bands (NEBs) ran towards the likeliest neighbouring minima. A saddle was sought at each hump, and any that converged was relaxed down both sides, until saddles, or NEBs with no hump, joined the two ends, or a few rounds had run. The lowest hops found are given, with each sort of end in turn. Rates are from harmonic transition-state theory with quantum modes and no thermal expansion, times Skodje and Truhlar's tunnelling factor for a parabolic barrier. A prefactor is one saddle's rate divided by exp(−barrier/kT), so it includes the zero-point energy, which the barrier leaves out. Every method's rate has r²SCAN's prefactor, in which any other mode within 15 cm⁻¹ of zero counts as 15. The modes are the whole cell's, at the lower cutoff. Structures and charges are r²SCAN's. A metal counts as bonded to O and to H within 2.65 and 2.45 Å for In and 2.15 and 1.95 Å for Si. A bond to O is broken or made if it passes that by 0.15 Å on both sides. Coordinates are in Å from the O, the vacant site, the H or the middle of two H.", "film's_making": "The film is modelled by 6 cubic and periodic cells of 155 atoms, with no surface and no hydrogen of their own. They're fully oxidised (In at +3, Si at +4), so no cation dopes them, and they have no carriers. A learned potential cooled each from a melt, at 30 K/ps from 1,900 to 700 K, at no pressure. Its cations began mixed at random, and cells so small can't show whether they would separate. r²SCAN relaxed the cells to zero pressure, though a cube keeps a shear stress, mostly of 1 to 2 GPa, and aged them: it put a vacancy (neutral, and +2) or a proton at each O, or a hydride beside each metal atom, relaxed, undid that and relaxed again, and kept forms that were over 0.04 eV lower with no O–O or metal–metal bond. A wider search can still find lower ones. A sputtered or ALD film isn't made so, and its structure may differ.", "known_errors": "A random sample of defects was repeated, across some tens of amorphous oxides of In or Sn with various other cations. At the same structures, 55 r²SCAN barriers differed in VASP by 0.04 eV (root mean square; 5% of their mean). Against the RPA at the same structures, 227 barriers differed by 14% of their mean in r²SCAN, 8% in HSE06, 7% in DD-PBE0 and 18% in HISS (root mean squares). On average r²SCAN's were 7% lower, and HISS's 7% higher. The following tests are of the same methods in amorphous In–Ga–Zn oxides, and not in this film. At 34 sites r²SCAN's search was repeated with twice the effort and another seed. Of their 50 lowest barriers, 37 stayed within 0.05 eV. The rest moved by a median of 24%, and three several-fold, mostly as the defect began in another form. At the full cutoff and with opposite finite differences, 12 hops' r²SCAN prefactors moved by 0.08 of a decade (root mean square; 20%), but the harmonic approximation itself wasn't tested. Converged again in cells eight times as large, in r²SCAN at the lower cutoff, 61 barriers moved by 0.10 eV (root mean square; 12% of their mean), and most where the defect rearranges the film widely. Nine more had saddles whose filled level lay over r²SCAN's conduction edge or within 0.3 eV of it, and at least four of those ionised. Even with their electrons kept at the defect, the nine fell by 25% on average (17% in HSE06 at those structures), and two by over 75%.", "lab_check": "Nothing that this method gives for defects in this film has been checked against measurements. Against six measured amorphous oxides with Sn or Mg, HSE06's gaps were on average 31% too narrow, and HISS's and DD-PBE0's 12 and 15% off (root mean squares). What follows is of the same method in oxides of In, Ga and Zn alone. We found no measured barrier or rate that is known to be this defect's, so these values are unchecked. Models of films' anneals and transistors' drift that were built on like calculations have missed their tests against measurements.", "cell": {"atoms": "In50 Si10 O95", "side_Å": 12.62, "film's_density_g/cm³": 6.14}, "site": "cell 6, site 103 (In3), an O that was chosen at random, apart from its cell's others", "charges": [{"charge": "+1", "start": {"vacant_O_site_in_the_perfect_film": {"its_metals_(and_how_many_O_each_has)": "In at 2.01 Å (5 O), In at 2.09 Å (6 O), In at 2.10 Å (6 O)", "Bader_charge_e": -1.25, "electron's_potential_energy_over_the_mean_at_O_eV": 0.29}, "hydrogen_is": "H on metal", "hydrogen": [{"nearest_O_Å": 2.58, "its_metals": "In at 1.85 Å (5 O), In at 1.88 Å (5 O)", "Bader_charge_e": -0.44}]}, "search": "36 relaxations at neighbouring places, 35 NEBs and 47 saddles", "hops": [{"hop": "from H on metal to a hydroxyl", "saddles_on_the_way": 2, "H_moves_Å": [2.99], "film's_change": {"furthest_move": "O by 0.96 Å", "move_over_0.5_Å": "2 O", "bonds_broken": "2 In–O"}, "saddle": {"its_unstable_mode_moves_most": "H", "hydrogen": [{"nearest_O_Å": 1.511, "its_metals": "In at 1.95 Å (5 O), In at 2.01 Å (5 O)", "Bader_charge_e": -0.12}], "atoms_within_3.5_Å_of_the_moving_H_xyz": "H 0.00 0.00 0.00; O -0.32 1.43 -0.37; In -1.16 -0.02 1.56; In 0.14 -1.88 -0.70; O 0.85 0.75 2.44; O -2.74 0.24 0.14; O 0.41 -0.87 -2.61; In -0.59 1.11 -2.50; O 2.43 -1.53 -0.64; O -2.07 -2.22 -0.70; Si -2.95 -0.88 -1.06; In -0.80 3.05 0.83; O 2.77 1.96 -0.40; O -2.44 -0.26 -2.49", "imaginary_wavenumber_cm⁻¹": 1196}, "end": {"hydrogen_is": "a hydroxyl", "hydrogen": [{"nearest_O_Å": 0.997, "next_O_Å": 1.77, "between_those_O_Å": 2.76, "nearest_O's_metals": "In at 2.17 Å (5 O), In at 2.28 Å (6 O), In at 2.53 Å (5 O)", "Bader_charge_e": 0.61}], "trapped_electrons": {"of_the_highest_filled_level": "In with 5 O has 20% (and gains 0.53 e), In with 5 O has 16% (and gains 0.48 e)", "closest_of_those_metals": "In–In at 2.89 Å, against 3.41 in the perfect film"}}, "end_over_the_start_eV": {"r²SCAN": -0.95, "HSE06": -1.08, "DD-PBE0": -1.05, "HISS": -0.93, "HSE06, relaxed": -1.1}, "barrier_eV": {"r²SCAN": 0.96, "HSE06": 0.96, "DD-PBE0": 0.99, "HISS": 1.13, "HSE06, relaxed": 0.94}, "barrier's_range_across_methods": {"eV": 0.19, "percent_of_their_mean": 20}, "zero-point_change_eV": -0.06, "rates": {"100 °C": {"prefactor_THz": 310.0, "log10_of_the_rate_per_second": {"r²SCAN": 1.5, "HSE06": 1.6, "DD-PBE0": 1.1, "HISS": -0.8, "HSE06, relaxed": 1.8}, "range_in_decades": 2.6, "H's_rate_over_D's": 3.4}, "250 °C": {"prefactor_THz": 120.0, "log10_of_the_rate_per_second": {"r²SCAN": 4.8, "HSE06": 4.9, "DD-PBE0": 4.6, "HISS": 3.2, "HSE06, relaxed": 5.0}, "range_in_decades": 1.9, "H's_rate_over_D's": 2.1}, "400 °C": {"prefactor_THz": 82.0, "log10_of_the_rate_per_second": {"r²SCAN": 6.7, "HSE06": 6.8, "DD-PBE0": 6.5, "HISS": 5.4, "HSE06, relaxed": 6.9}, "range_in_decades": 1.5, "H's_rate_over_D's": 1.8}}}, {"hop": "from H on metal to a hydroxyl", "saddles_on_the_way": 2, "H_moves_Å": [1.87], "film's_change": {"furthest_move": "O by 0.91 Å", "move_over_0.5_Å": "2 O", "bonds_broken": "3 In–O"}, "saddle": {"its_unstable_mode_moves_most": "H", "hydrogen": [{"nearest_O_Å": 1.444, "next_O_Å": 2.62, "between_those_O_Å": 2.82, "nearest_O's_metals": "In at 2.16 Å (5 O), In at 2.18 Å (6 O), In at 2.19 Å (6 O)", "its_metals": "In at 1.93 Å (4 O), In at 2.39 Å (5 O)", "Bader_charge_e": -0.05}], "atoms_within_3.5_Å_of_the_moving_H_xyz": "H 0.00 0.00 0.00; O -0.12 -1.43 0.16; In 0.09 0.32 -1.90; In -1.09 2.11 0.28; O 0.70 -0.13 2.52; O -2.40 0.43 0.98; In -2.30 -1.51 -0.04; O -2.13 -0.12 -1.77; In 2.09 1.08 1.56; O 2.35 0.65 -1.77; In -0.09 -2.15 2.22; In 0.61 -2.83 -1.31; O 0.79 2.85 1.37; O -0.02 -1.58 -2.86", "imaginary_wavenumber_cm⁻¹": 1334}, "end": {"hydrogen_is": "a hydroxyl", "hydrogen": [{"nearest_O_Å": 0.976, "next_O_Å": 2.27, "between_those_O_Å": 2.76, "nearest_O's_metals": "In at 2.20 Å (5 O), In at 2.20 Å (6 O), In at 2.24 Å (6 O)", "Bader_charge_e": 0.54}], "trapped_electrons": {"of_the_highest_filled_level": "In with 4 O has 17% (and gains 0.68 e), In with 5 O has 13% (and gains 0.36 e)", "closest_of_those_metals": "In–In at 2.91 Å, against 3.41 in the perfect film"}}, "end_over_the_start_eV": {"r²SCAN": 0.24, "HSE06": 0.09, "DD-PBE0": 0.11, "HISS": 0.21, "HSE06, relaxed": 0.06}, "barrier_eV": {"r²SCAN": 1.05, "HSE06": 1.01, "DD-PBE0": 1.04, "HISS": 1.17, "HSE06, relaxed": 0.99}, "barrier's_range_across_methods": {"eV": 0.19, "percent_of_their_mean": 18}, "zero-point_change_eV": -0.06, "rates": {"100 °C": {"prefactor_THz": 260.0, "log10_of_the_rate_per_second": {"r²SCAN": 0.3, "HSE06": 0.8, "DD-PBE0": 0.4, "HISS": -1.4, "HSE06, relaxed": 1.1}, "range_in_decades": 2.5, "H's_rate_over_D's": 4.6}, "250 °C": {"prefactor_THz": 79.0, "log10_of_the_rate_per_second": {"r²SCAN": 3.8, "HSE06": 4.2, "DD-PBE0": 3.9, "HISS": 2.6, "HSE06, relaxed": 4.4}, "range_in_decades": 1.8, "H's_rate_over_D's": 2.3}, "400 °C": {"prefactor_THz": 52.0, "log10_of_the_rate_per_second": {"r²SCAN": 5.9, "HSE06": 6.2, "DD-PBE0": 6.0, "HISS": 4.9, "HSE06, relaxed": 6.3}, "range_in_decades": 1.4, "H's_rate_over_D's": 1.9}}}, {"hop": "from H on metal to a hydroxyl", "saddles_on_the_way": 1, "H_moves_Å": [2.35], "film's_change": {"furthest_move": "O by 0.65 Å", "move_over_0.5_Å": "1 O", "bonds_broken": "1 In–O"}, "saddle": {"its_unstable_mode_moves_most": "H", "hydrogen": [{"nearest_O_Å": 1.564, "its_metals": "In at 1.88 Å (4 O)", "Bader_charge_e": -0.1}], "atoms_within_3.5_Å_of_the_moving_H_xyz": "H 0.00 0.00 0.00; O 1.35 -0.36 -0.70; In -1.18 -1.17 -0.87; In -2.08 1.18 1.10; In 1.05 -0.04 2.46; O -0.79 0.09 -2.63; O -0.28 1.73 2.28; O 2.33 1.33 1.63; O -1.25 -2.76 0.88; O -1.55 2.72 -0.42; In 2.89 1.23 -0.44; In 1.38 -0.68 -2.83; O 1.67 2.97 -0.52", "imaginary_wavenumber_cm⁻¹": 1286}, "end": {"hydrogen_is": "a hydroxyl", "hydrogen": [{"nearest_O_Å": 0.971, "next_O_Å": 2.34, "between_those_O_Å": 2.73, "nearest_O's_metals": "In at 2.12 Å (6 O), In at 2.21 Å (6 O)", "Bader_charge_e": 0.57}], "trapped_electrons": {"of_the_highest_filled_level": "In with 4 O has 19% (and gains 0.62 e), In with 5 O has 16% (and gains 0.42 e)", "closest_of_those_metals": "In–In at 2.97 Å, against 3.41 in the perfect film"}}, "end_over_the_start_eV": {"r²SCAN": -0.33, "HSE06": -0.51, "DD-PBE0": -0.49, "HISS": -0.43, "HSE06, relaxed": -0.51}, "barrier_eV": {"r²SCAN": 1.16, "HSE06": 1.18, "DD-PBE0": 1.22, "HISS": 1.4, "HSE06, relaxed": 1.18}, "barrier's_range_across_methods": {"eV": 0.25, "percent_of_their_mean": 20}, "zero-point_change_eV": -0.07, "rates": {"100 °C": {"prefactor_THz": 360.0, "log10_of_the_rate_per_second": {"r²SCAN": -1.1, "HSE06": -1.4, "DD-PBE0": -2.0, "HISS": -4.4, "HSE06, relaxed": -1.3}, "range_in_decades": 3.3, "H's_rate_over_D's": 4.2}, "250 °C": {"prefactor_THz": 110.0, "log10_of_the_rate_per_second": {"r²SCAN": 2.9, "HSE06": 2.6, "DD-PBE0": 2.3, "HISS": 0.5, "HSE06, relaxed": 2.7}, "range_in_decades": 2.4, "H's_rate_over_D's": 2.3}, "400 °C": {"prefactor_THz": 74.0, "log10_of_the_rate_per_second": {"r²SCAN": 5.2, "HSE06": 5.0, "DD-PBE0": 4.7, "HISS": 3.4, "HSE06, relaxed": 5.1}, "range_in_decades": 1.8, "H's_rate_over_D's": 1.9}}}]}], "note_on_the_runs": "A run of rough relaxations has up to four, with the time of all and the steps of the longest.", "run_times": ["rough r²SCAN relaxations of a search, in our DFT code, 9 runs (155 atoms): 435 to 1,733 s each on 4 vCPUs (AMD EPYC, Intel Xeon).", "rough r²SCAN bands, with their saddles and descents, in our DFT code, 35 runs (155 atoms): 261 to 5,658 s each on 4 vCPUs (AMD EPYC, Intel Xeon).", "r²SCAN saddle search and single point, in our DFT code, 3 runs (155 atoms): 219 to 402 s each on 8 vCPUs (AMD EPYC).", "single points in HSE06, DD-PBE0, HISS, with the search for lower states, in our DFT code, 6 runs (155 atoms): 37 to 53 s each on one H100.", "HSE06 saddle search and single point, in our DFT code, 3 runs (155 atoms): 27 to 33 s each on one H100.", "r²SCAN relaxation and single point, in our DFT code, 3 runs (155 atoms): 164 to 301 s each on 8 vCPUs (AMD EPYC, Intel Xeon).", "HSE06 relaxation and single point, in our DFT code, 3 runs (155 atoms): 23 to 35 s each on one H100.", "the whole cell's rough r²SCAN force constants, by finite differences, in our DFT code, 4 runs (155 atoms): 140 to 159 s each on one H100."]}